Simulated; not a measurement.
{"formula": "Sb10S3", "space_group": "R-3m", "property": "electron–phonon coupling and superconductivity", "method": {"name": "An attempt at harmonic phonons and their coupling to the electrons by linear response in r²SCAN, without spin–orbit coupling", "program": "dft", "known_error": "In our tests, several metals that have been made had an imaginary phonon in PBEsol, and of the 48 that didn't, three had one in r²SCAN."}, "notes": ["The second relaxation and the linear response have no dispersion forces."], "values": {"electron_phonon_coupling_lambda": null, "superconducting_temperature_K": null}, "structure": {"cell": {"a": 4.18, "c": 72.754}, "sites": [["Sb", "6c", 0, 0, 0.0728], ["Sb", "6c", 0, 0, 0.1498], ["Sb", "6c", 0, 0, 0.239], ["Sb", "6c", 0, 0, 0.311], ["Sb", "6c", 0, 0, 0.4616], ["S", "3a", 0, 0, 0], ["S", "6c", 0, 0, 0.3735]], "relaxed_in": "r²SCAN+rVV10", "starting_structure": "a guess, made by putting other elements into another crystal's structure, and relaxing or resizing it with learned potentials"}, "ground_state": {"method": "r²SCAN+rVV10", "program": "dft", "energy_above_hull_meV_per_atom": 54, "magnetic_order": "none"}, "notes_on_the_results": {"notes": ["No value is given. In r²SCAN it has an imaginary harmonic phonon, of 16.4i meV at q = (0, 0.5, 1) in the reciprocal axes of the cell that is given. The crystal may distort, or be held by its atoms' own motion, or the functional may be wrong. In that phonon, S has 94% of the atoms' mean square displacement. That displacement is 97% in the plane of a and b. Of the mean square motion between S and its nearest neighbours (Sb), 57% is along the bonds and the rest across them. For the linear response, the crystal was first relaxed again in r²SCAN, where its volume is 4.1% larger and its cell's proportions change by 4%."]}, "run_times": {"this_property": ["r²SCAN single point (13 atoms, 49 k-points): 9 s on 4 vCPUs (Intel Xeon).", "r²SCAN relaxation, 2 runs (13 atoms): 9 s (169 k-points, 7 steps) and 16 s (289 k-points, 5 steps) on 16 vCPUs (Intel Xeon).", "r²SCAN DFPT electron–phonon coupling with its ground state, Boltzmann resistivity and Eliashberg equations, stopped early after an imaginary phonon (13 atoms, 128 k-points, 16-point q-mesh): 4.7 min on 60 vCPUs (Intel Xeon).", "Together these used 4.8 vCPU-hours."]}}